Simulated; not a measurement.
{"formula": "CaPd5Sn3", "space_group": "Cmcm", "property": "Bader charges", "method": {"name": "r²SCAN, with Bader's analysis of the density", "program": "our DFT code", "known_error": "In our tests on over 100 crystals, our DFT code's and VASP's mean charges of an element differed by 0.01 e in the median, and by about 0.3 e at most, in perchlorates, where our DFT code's match a calculation with all the electrons."}, "notes": ["Sites are numbered by element in the order of the structure's list, and are given only where an element's atoms differ by 0.05 e or more.", "A Bader charge is not an oxidation state: in a salt it's usually smaller, and in an alloy it also counts how the atoms share the space.", "Our own script averages the atoms' charges, and gives any maximum of the density on a bond between two like atoms of a non-metal or metalloid to those atoms.", "Electrons between the atoms, as in an electride, count as an atom's unless the density has a maximum there.", "The values leave out spin–orbit coupling."], "caution": "The crystal's structure or ground state is in some doubt; see the notes after the results.", "structure": {"cell": {"a": 4.004, "b": 13.998, "c": 13.388}, "sites": [["Ca", "4c", 0, 0.1126, 0.25], ["Pd", "4a", 0, 0, 0], ["Pd", "8f", 0, 0.1949, 0.5653], ["Pd", "8f", 0, 0.452, 0.1448], ["Sn", "4c", 0, 0.8721, 0.25], ["Sn", "8f", 0, 0.3785, 0.5465]], "relaxed_in": "r²SCAN", "starting_structure": "a guess, made by putting other elements into a known structure and scaling its cell"}, "values": {"mean_charges_e": {"Ca": 1.45, "Pd": -0.53, "Sn": 0.4}, "charges_of_unlike_sites_e": {"Pd1": -0.47, "Pd2": -0.49, "Pd3": -0.6, "Sn1": 0.46, "Sn2": 0.38}, "mean_basin_volumes_Å3": {"Ca": 16.4, "Pd": 20.5, "Sn": 22.9}}, "ground_state": {"method": "r²SCAN", "program": "our DFT code", "energy_above_hull_meV_per_atom": 84, "magnetic_order": "none"}, "notes_on_the_results": {"notes": ["The remaining notes are on the crystal's structure and ground state.", "The crystal's relaxation moved far from the starting structure."]}, "run_times": {"this_property": ["Our DFT code, r²SCAN single point with Bader charges (18 atoms, 240 k-points): 39 s on 16 vCPUs (Intel Xeon)."]}}